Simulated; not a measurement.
{"material": "Pm-3m LaB₆(111) on C2/m As₂Te₃(100)", "family": "metals on semiconductors and insulators", "design": {"substrate": "As2Te3", "film": "LaB6", "fit": 1}, "method": "One abrupt interface between two stoichiometric slabs in vacuum, at 0 K, with the film strained to the substrate. Indices are on the axes of each space group's standard setting. Each crystal was relaxed beforehand in r²SCAN+rVV10 in VASP. The learned potential PET-MAD ranked its faces and endings, and with D3 chose the arrangement, and but for magnetic metals and some other magnets set the film's thinning and inner displacements and each slab's far face, which DFT holds as they are. r²SCAN+rVV10 in our DFT code (PAW, 480 eV, dipole correction) relaxed up to 6 Å on each side of the interface, and the same atoms of each slab alone, for up to three pairs of endings. The values are those of the pair with the highest work of separation less the cost of its two cuts, which is the potential's less what the bare slabs gain in DFT. Band edges are those of the unstrained bulk crystals in HSE06, plus any spin–orbit shift from r²SCAN in VASP, lined up by the atoms' potentials in each slab's middle, and followed to the interface along any field there.", "check_against_measurements": {"summary": "The barriers were compared with published measurements on 249 pairs, whatever face was measured and with a pair's two barriers related by its measured gap, and were 0.45 eV off for electrons and 0.53 for holes (root mean square), with the largest misses on wide gaps. Their differences between two substrates under one metal beat predicting none, though for electrons only narrowly without the gaps of over 5 eV, but those between two metals on one substrate didn't: they were 0.44 eV off against 0.38, though 70% of those measured at 0.2 eV or more had the right sign. The works were compared with those of 62 pairs, mostly from liquid drops on ceramics or glass and then raised by 28% (the median by which the solid metals' calculated surface energies exceed their liquids' measured surface tensions), and were 0.76 J/m² too high on average, most of all on nitrides, SiC and diamond, and their differences were worse than predicting none (1.04 against 0.54 J/m²). The dipole is unchecked. Where two metals' barriers were calculated to differ by 0.65 eV or more, the measured difference was typically a third of that, so a ranking of metals is the calculation's, and may not hold in real contacts. The 25 electron barriers that were calculated at 0.6 eV or less, with 1.5 eV or more for holes, were 0.5 eV too low on average. About a fifth of the library was added after this comparison: most of its magnets, ordered alloys and semimetals, every crystal of over 24 atoms, and those with Pr, Nd or a noble gas. Eleven electron barriers with those metals, seven of them Cr's, were then 0.77 eV off, or 0.43 without Cr on BN, which was 2.2 eV too low. Three more were stopped unfinished.", "properties": {"electron barrier": {"bar": "missed, with an error in a change of substrate of 0.63 eV, against a bar of 0.40 and 1.31 for predicting no change", "least_change_taken_as_resolved": "0.65 eV"}, "hole barrier": {"bar": "missed, with an error in a change of substrate of 0.80 eV, against a bar of 0.40 and 1.71 for predicting no change", "least_change_taken_as_resolved": "0.8 eV"}}, "failed": {"a barrier's change between two metals on one substrate": "an error of 0.44 eV, against a bar of 0.40 and 0.38 for predicting no change", "work of separation": "an error in a change of 1.04 J/m², against a bar of 0.45 and 0.54 for predicting no change"}}, "known_limit": "Against measurements of liquid metals on crystals with a gap, this method's works of separation did worse than predicting no change. They are those of ideal, clean faces, and can be many times the measured ones, above all on diamond, SiC and nitrides. Our DFT code often warns that a k-mesh, which is shifted off Γ, lacks the crystal's symmetry. For 107 bulk crystals with that warning, the HSE06 gaps were within 0.1 eV of VASP's. Its effect on the slabs is untested.", "warnings": ["Spin–orbit coupling may close or invert As₂Te₃'s gap, which these edges don't allow for, so they may be out by a few tenths of an eV.", "Nothing tests how far the two crystals would react in time, or whether this interface could be grown. Other faces, endings or oxygen contents can give very different values."], "caution": "Some of these results are doubtful; see the notes after them.", "substrate": {"formula": "As2Te3", "space_group": "C2/m", "lattice_lengths_A": [14.653, 4.022, 10.022], "face": "(100)", "cells_in_the_ending": 1, "outer_planes_before_relaxing": "Te, AsTe at 1.3 Å, AsTe at 2.6 Å", "on_the_relaxed_bare_face": "each element's outermost atom lies at a depth of 0.0 Å for Te and 1.2 Å for As", "hse06_gap_eV": 0.67, "r2scan_rvv10_gap_without_spin_orbit_coupling_eV": 0.57, "spin_orbit_coupling_included": true, "bare_ionisation_energy_eV": 4.88, "bare_electron_affinity_eV": 4.22}, "film": {"formula": "LaB6", "space_group": "Pm-3m", "lattice_lengths_A": [4.148, 4.148, 4.148], "face": "(111)", "cells_in_the_ending": 1, "outer_planes_before_relaxing": "B₃, La at 0.5 Å, B₃ at 1.0 Å, B₃ at 2.4 Å", "on_the_relaxed_bare_face": "each element's outermost atom lies at a depth of 0.0 Å for B and 0.4 Å for La", "note": "The lattice lengths are the unstrained crystal's, and the bare levels the strained film's.", "bare_work_function_eV": 3.85}, "fit": "4 cells of LaB₆(111) on 3 of As₂Te₃(100), with [1-21] along [001], in 120.9 Å² and 260 atoms; the film is strained by +2.8% and −1.4% in the plane and −0.4% along its normal", "values": {"electron_barrier_eV": -0.05, "hole_barrier_eV": 0.72, "work_of_separation_J_per_m2": 0.38, "shortest_distance_across_A": 3.01, "interface_dipole_eV": -0.31}, "standard_errors": {"electron_barrier_eV": 0.2, "hole_barrier_eV": 0.2, "interface_dipole_eV": 0.2}, "definitions": {"electron_barrier_eV": "The substrate's conduction edge less the Fermi level.", "hole_barrier_eV": "The Fermi level less the substrate's valence edge.", "work_of_separation_J_per_m2": "The energy to part the interface into two relaxed slabs, with the film still strained.", "shortest_distance_across_A": "The shortest distance between an atom of the substrate and one of the film.", "interface_dipole_eV": "How far joining raises the film's levels against the substrate's, from where a common vacuum level puts them.", "standard_errors": "Rough allowances for tied endings, a field in a slab, charge in r²SCAN's bands or a semimetal's gap on the k-mesh. They aren't statistical, and leave out the method's own error."}, "search": ["the learned potential PET-MAD, with D3's dispersion, relaxed 32 placings, and has a work of separation of 0.39 J/m² for this one", "As₂Te₃ ends, before relaxing and in one cell of its face, in Te, AsTe at 1.3 Å, AsTe at 2.6 Å", "LaB₆ ends, before relaxing and in one cell of its face, in B₃, La at 0.5 Å, B₃ at 1.0 Å, B₃ at 2.4 Å"], "other_endings": [], "bonding": "shortest distance across 3.01 Å (B–Te, the film's atom first); contacts within 1.17 times their covalent radii and 0.7 Å of both atoms' shortest: La–Te 1.7 per nm² at 3.31 Å", "structure": {"cell_A": [[0.0, 10.022, 0.0], [-12.065, 0.0, 0.0], [0.0, 0.0, 56.0]], "symbols": "Te As Te As Te Te As Te As Te Te As Te As Te Te As Te As Te Te As Te As Te Te As Te As Te Te As Te As Te Te As Te As Te Te As Te As Te Te As Te As Te Te As Te As Te Te As Te As Te Te As Te As Te Te As Te As Te Te As Te As Te Te As Te As Te Te As Te As Te Te As Te As Te Te As Te As Te Te As Te As Te Te As Te As Te Te As Te As Te Te As Te As Te Te As Te As Te B B B La B B B B B B La B B B B B B La B B B B B B La B B B B B B La B B B B B B La B B B B B B La B B B B B B La B B B B B B La B B B B B B La B B B B B B La B B B B B B La B B B B B B La B B B B B B La B B B B B B La B B B B B B La B B B B B B La B B B B B B La B B B B B B La B B B B B B La B B B", "substrate_atoms": 120, "positions_from_the_learned_potential_A": [[-6.03, 5.13, 7.59], [-8.04, 6.5, 8.79], [-4.03, 1.83, 9.0], [-6.04, 3.48, 10.13], [-6.04, 8.78, 10.44], [-4.02, 5.36, 11.15], [-8.05, 0.61, 11.46], [-6.04, 2.27, 12.58], [-6.03, 7.55, 12.76], [-8.04, 8.96, 13.97], [-4.02, 4.61, 14.96], [-6.03, 6.02, 16.17], [-6.03, 1.3, 16.34], [-4.02, 2.95, 17.45], [-4.02, 8.18, 17.72], [-6.03, 4.8, 18.51], [-6.03, 0.01, 18.78], [-4.02, 1.66, 19.89], [-4.02, 6.96, 20.06], [-6.03, 8.37, 21.27], [-6.03, 4.02, 22.26], [-8.04, 5.43, 23.47], [-4.02, 0.71, 23.64], [-6.03, 2.36, 24.75], [-6.03, 7.59, 25.02], [-4.02, 4.21, 25.81], [-8.04, 9.44, 26.08], [-6.03, 1.07, 27.19], [-6.03, 6.37, 27.37], [-8.04, 7.78, 28.57], [-4.02, 3.43, 29.56], [-6.05, 4.83, 30.76], [-6.02, 0.15, 30.96], [-4.02, 1.83, 32.11], [-4.02, 7.01, 32.25], [-6.06, 3.62, 33.12], [-6.04, 8.88, 33.33], [-4.02, 0.48, 34.56], [-4.03, 5.58, 34.46], [-5.98, 7.04, 35.74], [-2.01, 5.13, 7.59], [-4.02, 6.5, 8.79], [-0.01, 1.83, 9.0], [-2.02, 3.48, 10.13], [-2.02, 8.78, 10.44], [-0.0, 5.36, 11.15], [-4.03, 0.61, 11.46], [-2.02, 2.27, 12.58], [-2.01, 7.55, 12.76], [-4.02, 8.96, 13.97], [-0.0, 4.61, 14.96], [-2.01, 6.02, 16.17], [-2.01, 1.3, 16.34], [-0.0, 2.95, 17.45], [-0.0, 8.18, 17.72], [-2.01, 4.8, 18.51], [-2.01, 0.01, 18.78], [-0.0, 1.66, 19.89], [-0.0, 6.96, 20.06], [-2.01, 8.37, 21.27], [-2.01, 4.02, 22.26], [-4.02, 5.43, 23.47], [-0.0, 0.71, 23.64], [-2.01, 2.36, 24.75], [-2.01, 7.59, 25.02], [-0.0, 4.21, 25.81], [-4.02, 9.44, 26.08], [-2.01, 1.07, 27.19], [-2.01, 6.37, 27.37], [-4.02, 7.78, 28.57], [-0.0, 3.43, 29.56], [-1.99, 4.83, 30.76], [-2.02, 0.15, 30.96], [-12.03, 1.76, 32.1], [-0.0, 7.04, 32.23], [-1.98, 3.63, 33.12], [-2.01, 8.88, 33.33], [-12.03, 0.49, 34.54], [-12.02, 5.78, 34.55], [-2.06, 7.03, 35.73], [-10.06, 5.13, 7.59], [-0.0, 6.5, 8.79], [-8.05, 1.83, 9.0], [-10.06, 3.48, 10.13], [-10.06, 8.78, 10.44], [-8.05, 5.36, 11.15], [-0.01, 0.61, 11.46], [-10.06, 2.27, 12.58], [-10.05, 7.55, 12.76], [-12.06, 8.96, 13.97], [-8.04, 4.61, 14.96], [-10.05, 6.02, 16.17], [-10.05, 1.3, 16.34], [-8.04, 2.95, 17.45], [-8.04, 8.18, 17.72], [-10.05, 4.8, 18.51], [-10.05, 0.01, 18.78], [-8.04, 1.66, 19.89], [-8.04, 6.96, 20.06], [-10.05, 8.37, 21.27], [-10.05, 4.02, 22.26], [-12.06, 5.43, 23.47], [-8.04, 0.71, 23.64], [-10.05, 2.36, 24.75], [-10.05, 7.59, 25.02], [-8.04, 4.21, 25.81], [-12.06, 9.44, 26.08], [-10.05, 1.07, 27.19], [-10.05, 6.37, 27.37], [-12.06, 7.78, 28.57], [-8.04, 3.43, 29.56], [-10.05, 4.83, 30.74], [-10.05, 0.18, 30.89], [-8.08, 1.76, 32.1], [-8.04, 7.04, 32.23], [-10.05, 3.63, 33.11], [-10.06, 8.88, 33.35], [-8.07, 0.49, 34.54], [-8.1, 5.78, 34.55], [-10.06, 7.24, 35.73], [-3.22, 1.44, 48.41], [-1.01, 5.06, 48.4], [-10.88, 1.44, 48.4], [-10.08, 4.28, 48.0], [-1.89, 2.12, 47.7], [-1.01, 3.6, 47.69], [-0.14, 2.12, 47.7], [-0.14, 3.1, 46.21], [-1.02, 1.6, 46.22], [-1.9, 3.1, 46.21], [-10.06, 0.9, 45.65], [-10.96, 3.75, 45.25], [-10.07, 5.26, 45.25], [-9.17, 3.75, 45.25], [-9.19, 4.75, 43.79], [-10.06, 3.24, 43.81], [-10.94, 4.76, 43.79], [-1.02, 2.57, 43.33], [-7.94, 5.39, 42.83], [-10.07, 1.9, 42.81], [-0.13, 5.39, 42.83], [-3.14, 1.39, 41.37], [-1.02, 4.88, 41.4], [-10.96, 1.39, 41.37], [-10.06, 4.22, 40.97], [-1.9, 2.04, 40.41], [-1.02, 3.53, 40.41], [-0.14, 2.04, 40.41], [-0.14, 3.02, 38.93], [-1.02, 1.54, 38.95], [-1.89, 3.02, 38.93], [-10.07, 0.85, 38.57], [-10.87, 3.7, 38.22], [-10.07, 5.1, 38.22], [-9.26, 3.71, 38.22], [-9.25, 1.44, 48.41], [-7.04, 5.06, 48.4], [-4.84, 1.44, 48.4], [-4.04, 4.28, 48.0], [-7.92, 2.12, 47.7], [-7.05, 3.6, 47.69], [-6.17, 2.12, 47.7], [-6.17, 3.1, 46.21], [-7.05, 1.6, 46.22], [-7.93, 3.1, 46.21], [-4.03, 0.9, 45.65], [-4.92, 3.75, 45.25], [-4.03, 5.26, 45.25], [-3.14, 3.75, 45.25], [-3.16, 4.75, 43.79], [-4.03, 3.24, 43.81], [-4.9, 4.76, 43.79], [-7.05, 2.57, 43.33], [-1.91, 5.39, 42.83], [-4.03, 1.9, 42.81], [-6.15, 5.4, 42.83], [-9.18, 1.39, 41.37], [-7.05, 4.88, 41.39], [-4.93, 1.39, 41.37], [-4.03, 4.23, 40.98], [-7.93, 2.04, 40.41], [-7.05, 3.53, 40.41], [-6.17, 2.04, 40.41], [-6.18, 3.02, 38.93], [-7.05, 1.54, 38.94], [-7.92, 3.02, 38.93], [-4.04, 0.87, 38.54], [-4.84, 3.69, 38.23], [-4.04, 5.09, 38.25], [-3.22, 3.7, 38.23], [-6.23, 6.45, 48.41], [-4.03, 0.05, 48.4], [-1.83, 6.45, 48.4], [-1.03, 9.29, 48.0], [-4.91, 7.13, 47.7], [-4.03, 8.61, 47.69], [-3.16, 7.13, 47.7], [-3.15, 8.11, 46.21], [-4.03, 6.62, 46.22], [-4.91, 8.11, 46.21], [-1.01, 5.91, 45.65], [-1.91, 8.76, 45.25], [-1.02, 0.25, 45.25], [-0.12, 8.76, 45.25], [-0.14, 9.77, 43.79], [-1.02, 8.25, 43.81], [-1.89, 9.77, 43.79], [-4.03, 7.58, 43.33], [-10.96, 0.39, 42.83], [-1.02, 6.9, 42.83], [-3.14, 0.39, 42.82], [-6.16, 6.4, 41.39], [-4.03, 9.91, 41.39], [-1.91, 6.4, 41.39], [-1.0, 9.24, 40.99], [-4.92, 7.06, 40.44], [-4.04, 8.56, 40.42], [-3.15, 7.06, 40.44], [-3.16, 8.04, 38.97], [-4.03, 6.55, 38.98], [-4.91, 8.04, 38.96], [-1.0, 5.85, 38.57], [-1.83, 8.71, 38.25], [-1.01, 0.08, 38.23], [-0.19, 8.72, 38.28], [-0.2, 6.45, 48.41], [-10.06, 0.05, 48.4], [-7.86, 6.45, 48.4], [-7.06, 9.29, 48.0], [-10.94, 7.13, 47.7], [-10.06, 8.61, 47.69], [-9.19, 7.13, 47.7], [-9.18, 8.11, 46.21], [-10.06, 6.62, 46.22], [-10.95, 8.11, 46.21], [-7.04, 5.91, 45.65], [-7.94, 8.76, 45.25], [-7.05, 0.25, 45.25], [-6.16, 8.76, 45.25], [-6.17, 9.77, 43.79], [-7.05, 8.25, 43.81], [-7.92, 9.77, 43.79], [-10.06, 7.58, 43.33], [-4.93, 0.39, 42.82], [-7.05, 6.9, 42.83], [-9.17, 0.39, 42.82], [-0.13, 6.4, 41.4], [-10.07, 9.9, 41.39], [-7.94, 6.4, 41.4], [-7.04, 9.24, 40.98], [-10.95, 7.05, 40.46], [-10.07, 8.54, 40.45], [-9.19, 7.05, 40.46], [-9.19, 8.03, 38.99], [-10.07, 6.54, 39.01], [-10.94, 8.03, 38.99], [-7.07, 5.85, 38.57], [-7.88, 8.72, 38.28], [-7.06, 0.08, 38.23], [-6.24, 8.72, 38.24]], "relaxed_positions_A": [[-6.03, 5.13, 7.59], [-8.04, 6.5, 8.79], [-4.03, 1.83, 9.0], [-6.04, 3.48, 10.13], [-6.04, 8.78, 10.44], [-4.02, 5.36, 11.15], [-8.05, 0.61, 11.46], [-6.04, 2.27, 12.58], [-6.03, 7.55, 12.76], [-8.04, 8.96, 13.97], [-4.02, 4.61, 14.96], [-6.03, 6.02, 16.17], [-6.03, 1.3, 16.34], [-4.02, 2.95, 17.45], [-4.02, 8.18, 17.72], [-6.03, 4.8, 18.51], [-6.03, 0.01, 18.78], [-4.02, 1.66, 19.89], [-4.02, 6.96, 20.06], [-6.03, 8.37, 21.27], [-6.03, 4.02, 22.26], [-8.04, 5.43, 23.47], [-4.02, 0.71, 23.64], [-6.03, 2.36, 24.75], [-6.03, 7.59, 25.02], [-4.02, 4.21, 25.81], [-8.04, 9.44, 26.08], [-6.03, 1.07, 27.19], [-6.03, 6.37, 27.37], [-8.04, 7.78, 28.57], [-4.02, 3.43, 29.56], [-6.04, 4.84, 30.78], [-6.02, 0.14, 30.89], [-4.02, 1.82, 32.03], [-4.02, 6.99, 32.23], [-6.05, 3.58, 33.1], [-6.02, 8.87, 33.28], [-4.02, 0.47, 34.5], [-4.02, 5.63, 34.48], [-6.0, 7.09, 35.71], [-2.01, 5.13, 7.59], [-4.02, 6.5, 8.79], [-0.01, 1.83, 9.0], [-2.02, 3.48, 10.13], [-2.02, 8.78, 10.44], [-0.0, 5.36, 11.15], [-4.03, 0.61, 11.46], [-2.02, 2.27, 12.58], [-2.01, 7.55, 12.76], [-4.02, 8.96, 13.97], [0.0, 4.61, 14.96], [-2.01, 6.02, 16.17], [-2.01, 1.3, 16.34], [0.0, 2.95, 17.45], [0.0, 8.18, 17.72], [-2.01, 4.8, 18.51], [-2.01, 0.01, 18.78], [0.0, 1.66, 19.89], [0.0, 6.96, 20.06], [-2.01, 8.37, 21.27], [-2.01, 4.02, 22.26], [-4.02, 5.43, 23.47], [0.0, 0.71, 23.64], [-2.01, 2.36, 24.75], [-2.01, 7.59, 25.02], [0.0, 4.21, 25.81], [-4.02, 9.44, 26.08], [-2.01, 1.07, 27.19], [-2.01, 6.37, 27.37], [-4.02, 7.78, 28.57], [0.0, 3.43, 29.56], [-2.0, 4.84, 30.78], [-2.02, 0.14, 30.89], [-12.04, 1.75, 32.02], [-0.0, 7.03, 32.19], [-1.99, 3.58, 33.1], [-2.02, 8.87, 33.28], [-12.06, 0.45, 34.48], [-12.03, 5.77, 34.49], [-2.05, 7.09, 35.71], [-10.06, 5.13, 7.59], [-0.0, 6.5, 8.79], [-8.05, 1.83, 9.0], [-10.06, 3.48, 10.13], [-10.06, 8.78, 10.44], [-8.05, 5.36, 11.15], [-0.01, 0.61, 11.46], [-10.06, 2.27, 12.58], [-10.05, 7.55, 12.76], [-12.06, 8.96, 13.97], [-8.04, 4.61, 14.96], [-10.05, 6.02, 16.17], [-10.05, 1.3, 16.34], [-8.04, 2.95, 17.45], [-8.04, 8.18, 17.72], [-10.05, 4.8, 18.51], [-10.05, 0.01, 18.78], [-8.04, 1.66, 19.89], [-8.04, 6.96, 20.06], [-10.05, 8.37, 21.27], [-10.05, 4.02, 22.26], [-12.06, 5.43, 23.47], [-8.04, 0.71, 23.64], [-10.05, 2.36, 24.75], [-10.05, 7.59, 25.02], [-8.04, 4.21, 25.81], [-12.06, 9.44, 26.08], [-10.05, 1.07, 27.19], [-10.05, 6.37, 27.37], [-12.06, 7.78, 28.57], [-8.04, 3.43, 29.56], [-10.05, 4.83, 30.76], [-10.06, 0.16, 30.85], [-8.07, 1.75, 32.02], [-8.04, 7.03, 32.19], [-10.06, 3.59, 33.1], [-10.06, 8.87, 33.34], [-8.05, 0.45, 34.48], [-8.08, 5.77, 34.49], [-10.05, 7.22, 35.71], [-3.22, 1.47, 48.4], [-1.01, 5.09, 48.4], [-10.88, 1.47, 48.4], [-10.08, 4.31, 48.0], [-1.89, 2.15, 47.69], [-1.01, 3.64, 47.68], [-0.14, 2.15, 47.69], [-0.14, 3.13, 46.2], [-1.02, 1.64, 46.22], [-1.9, 3.13, 46.2], [-10.06, 0.94, 45.65], [-10.96, 3.78, 45.24], [-10.07, 5.29, 45.24], [-9.17, 3.78, 45.24], [-9.19, 4.79, 43.79], [-10.07, 3.27, 43.8], [-10.94, 4.79, 43.79], [-1.02, 2.61, 43.32], [-7.94, 5.42, 42.85], [-10.07, 1.93, 42.83], [-0.13, 5.42, 42.84], [-3.14, 1.41, 41.38], [-1.02, 4.89, 41.41], [-10.96, 1.42, 41.38], [-10.07, 4.25, 40.99], [-1.91, 2.04, 40.41], [-1.01, 3.56, 40.4], [-0.12, 2.04, 40.42], [-0.13, 3.04, 38.94], [-1.01, 1.53, 38.96], [-1.89, 3.03, 38.94], [-10.07, 0.87, 38.58], [-10.87, 3.69, 38.19], [-10.07, 5.11, 38.21], [-9.26, 3.69, 38.19], [-9.25, 1.47, 48.4], [-7.04, 5.09, 48.4], [-4.84, 1.47, 48.4], [-4.04, 4.31, 48.0], [-7.92, 2.15, 47.69], [-7.05, 3.64, 47.68], [-6.17, 2.15, 47.69], [-6.17, 3.13, 46.2], [-7.05, 1.64, 46.22], [-7.93, 3.13, 46.2], [-4.03, 0.94, 45.65], [-4.93, 3.78, 45.24], [-4.03, 5.29, 45.24], [-3.14, 3.78, 45.24], [-3.16, 4.79, 43.79], [-4.03, 3.27, 43.8], [-4.9, 4.79, 43.79], [-7.05, 2.61, 43.32], [-1.91, 5.41, 42.84], [-4.03, 1.93, 42.82], [-6.15, 5.42, 42.84], [-9.18, 1.42, 41.38], [-7.05, 4.89, 41.41], [-4.92, 1.41, 41.38], [-4.03, 4.25, 41.0], [-7.94, 2.04, 40.42], [-7.05, 3.56, 40.4], [-6.16, 2.04, 40.41], [-6.17, 3.03, 38.94], [-7.06, 1.53, 38.96], [-7.93, 3.04, 38.94], [-4.03, 0.88, 38.56], [-4.84, 3.69, 38.21], [-4.03, 5.09, 38.23], [-3.22, 3.69, 38.21], [-6.23, 6.49, 48.4], [-4.03, 0.08, 48.4], [-1.83, 6.48, 48.4], [-1.03, 9.32, 48.0], [-4.91, 7.17, 47.69], [-4.03, 8.65, 47.68], [-3.16, 7.16, 47.69], [-3.15, 8.14, 46.2], [-4.03, 6.65, 46.22], [-4.91, 8.14, 46.2], [-1.01, 5.95, 45.65], [-1.91, 8.79, 45.24], [-1.02, 0.28, 45.24], [-0.13, 8.79, 45.24], [-0.14, 9.8, 43.79], [-1.02, 8.28, 43.8], [-1.89, 9.8, 43.79], [-4.03, 7.62, 43.32], [-10.96, 0.41, 42.84], [-1.02, 6.93, 42.84], [-3.14, 0.41, 42.83], [-6.16, 6.42, 41.39], [-4.03, 9.91, 41.4], [-1.91, 6.42, 41.39], [-1.0, 9.26, 41.0], [-4.92, 7.06, 40.44], [-4.03, 8.57, 40.42], [-3.14, 7.06, 40.44], [-3.15, 8.05, 38.98], [-4.03, 6.54, 38.99], [-4.92, 8.05, 38.98], [-1.02, 5.88, 38.61], [-1.83, 8.72, 38.23], [-1.0, 0.1, 38.19], [-0.19, 8.72, 38.25], [-0.2, 6.49, 48.4], [-10.06, 0.08, 48.4], [-7.86, 6.48, 48.4], [-7.06, 9.32, 48.0], [-10.94, 7.17, 47.69], [-10.06, 8.65, 47.68], [-9.19, 7.16, 47.69], [-9.19, 8.14, 46.2], [-10.07, 6.65, 46.22], [-10.95, 8.14, 46.2], [-7.05, 5.95, 45.65], [-7.94, 8.79, 45.24], [-7.05, 0.28, 45.24], [-6.16, 8.79, 45.24], [-6.18, 9.8, 43.79], [-7.05, 8.28, 43.8], [-7.92, 9.8, 43.79], [-10.07, 7.62, 43.32], [-4.93, 0.41, 42.83], [-7.05, 6.93, 42.84], [-9.17, 0.41, 42.84], [-0.13, 6.42, 41.4], [-10.07, 9.91, 41.41], [-7.94, 6.42, 41.4], [-7.06, 9.26, 41.0], [-10.96, 7.05, 40.46], [-10.06, 8.56, 40.45], [-9.17, 7.05, 40.46], [-9.19, 8.04, 39.0], [-10.07, 6.53, 39.02], [-10.94, 8.04, 39.0], [-7.04, 5.88, 38.61], [-7.88, 8.72, 38.24], [-7.07, 0.09, 38.19], [-6.24, 8.72, 38.23]], "largest_force_eV_per_A": 0.041}, "notes_on_the_results": {"warnings": ["The Fermi level has reached r²SCAN's own conduction band, whose carriers hold it back, so the barriers are less sure. The edges are read just behind the relaxed atoms.", "A negative barrier's size isn't reliable, since the edges were corrected after the charge had settled, and the k-mesh misses the band's extremum. It means that there is little or no barrier, and that the other is about the gap."]}, "run_times": ["structure search with the learned potential PET-MAD and D3 (260 atoms): 468 s on 16 vCPUs (AMD EPYC).", "r²SCAN+rVV10 potentials and edges of a bulk crystal in our DFT code (10 atoms): 6 s on 16 vCPUs (AMD EPYC).", "HSE06 band edges of a bulk crystal in our DFT code (10 atoms): 19 s on 16 vCPUs (AMD EPYC).", "r²SCAN+rVV10 relaxation of a slab in our DFT code, 3 runs (120 to 260 atoms): 127 to 2,386 s each on 16 vCPUs (Intel Xeon).", "r²SCAN+rVV10 single point of a slab in our DFT code (260 atoms): 576 s on 60 vCPUs (Intel Xeon).", "r²SCAN+rVV10 single point of a slab in our DFT code, 2 runs (120 to 140 atoms): 123 to 434 s each on 16 vCPUs (Intel Xeon)."]}